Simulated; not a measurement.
{"material": "Pm-3m LaPd₃(100) on F-43m TbNiSb(100)", "family": "metals on semiconductors and insulators", "design": {"substrate": "TbNiSb", "film": "LaPd3", "fit": 1}, "method": "One abrupt interface between two stoichiometric slabs in vacuum, at 0 K, with the film strained to the substrate. Indices are on the axes of each space group's standard setting. Each crystal was relaxed beforehand in r²SCAN+rVV10 in VASP. The learned potential PET-MAD ranked its faces and endings, and with D3 chose the arrangement, and but for magnetic metals and some other magnets set the film's thinning and inner displacements and each slab's far face, which DFT holds as they are. r²SCAN+rVV10 in our DFT code (PAW, 480 eV, dipole correction) relaxed up to 6 Å on each side of the interface, and the same atoms of each slab alone, for up to three pairs of endings. The values are those of the pair with the highest work of separation less the cost of its two cuts, which is the potential's less what the bare slabs gain in DFT. Band edges are those of the unstrained bulk crystals in HSE06, plus any spin–orbit shift from r²SCAN in VASP, lined up by the atoms' potentials in each slab's middle, and followed to the interface along any field there.", "check_against_measurements": {"summary": "The barriers were compared with published measurements on 249 pairs, whatever face was measured and with a pair's two barriers related by its measured gap, and were 0.45 eV off for electrons and 0.53 for holes (root mean square), with the largest misses on wide gaps. Their differences between two substrates under one metal beat predicting none, though for electrons only narrowly without the gaps of over 5 eV, but those between two metals on one substrate didn't: they were 0.44 eV off against 0.38, though 70% of those measured at 0.2 eV or more had the right sign. The works were compared with those of 62 pairs, mostly from liquid drops on ceramics or glass and then raised by 28% (the median by which the solid metals' calculated surface energies exceed their liquids' measured surface tensions), and were 0.76 J/m² too high on average, most of all on nitrides, SiC and diamond, and their differences were worse than predicting none (1.04 against 0.54 J/m²). The dipole is unchecked. Where two metals' barriers were calculated to differ by 0.65 eV or more, the measured difference was typically a third of that, so a ranking of metals is the calculation's, and may not hold in real contacts. The 25 electron barriers that were calculated at 0.6 eV or less, with 1.5 eV or more for holes, were 0.5 eV too low on average. About a fifth of the library was added after this comparison: most of its magnets, ordered alloys and semimetals, every crystal of over 24 atoms, and those with Pr, Nd or a noble gas. Eleven electron barriers with those metals, seven of them Cr's, were then 0.77 eV off, or 0.43 without Cr on BN, which was 2.2 eV too low. Three more were stopped unfinished.", "properties": {"electron barrier": {"bar": "missed, with an error in a change of substrate of 0.63 eV, against a bar of 0.40 and 1.31 for predicting no change", "least_change_taken_as_resolved": "0.65 eV"}, "hole barrier": {"bar": "missed, with an error in a change of substrate of 0.80 eV, against a bar of 0.40 and 1.71 for predicting no change", "least_change_taken_as_resolved": "0.8 eV"}}, "failed": {"a barrier's change between two metals on one substrate": "an error of 0.44 eV, against a bar of 0.40 and 0.38 for predicting no change", "work of separation": "an error in a change of 1.04 J/m², against a bar of 0.45 and 0.54 for predicting no change"}}, "known_limit": "Against measurements of liquid metals on crystals with a gap, this method's works of separation did worse than predicting no change. They are those of ideal, clean faces, and can be many times the measured ones, above all on diamond, SiC and nitrides. Where our DFT code holds a lanthanide's 4f shell in the core, it uses pslibrary's PAW files with an added f projector. That projector was set by agreement with VASP, so a repeat in VASP isn't wholly independent.", "warnings": ["The 4f electrons of Tb are held in the core, as for a trivalent atom, by pslibrary's PAW files with an added f projector that was set by agreement with VASP.", "Nothing tests how far the two crystals would react in time, or whether this interface could be grown. Other faces, endings or oxygen contents can give very different values."], "caution": "Some of these results are doubtful; see the notes after them.", "substrate": {"formula": "TbNiSb", "space_group": "F-43m", "lattice_lengths_A": [6.316, 6.316, 6.316], "face": "(100)", "cells_in_the_ending": 2, "outer_planes_before_relaxing": "Ni, Tb₂Sb₂ at 1.6 Å", "on_the_relaxed_bare_face": "each element's outermost atom lies at a depth of 0.0 Å for Ni, 1.1 Å for Sb and 1.1 Å for Tb", "hse06_gap_eV": 0.45, "r2scan_rvv10_gap_without_spin_orbit_coupling_eV": 0.43, "spin_orbit_coupling_included": true, "bare_ionisation_energy_eV": 3.89, "bare_electron_affinity_eV": 3.45}, "film": {"formula": "LaPd3", "space_group": "Pm-3m", "lattice_lengths_A": [4.184, 4.184, 4.184], "face": "(100)", "cells_in_the_ending": 1, "outer_planes_before_relaxing": "Pd₂, LaPd at 2.1 Å", "on_the_relaxed_bare_face": "each element's outermost atom lies at a depth of 0.0 Å for Pd and 2.1 Å for La", "note": "The lattice lengths are the unstrained crystal's, and the bare levels the strained film's.", "bare_work_function_eV": 4.99}, "fit": "5 cells of LaPd₃(100) on 4 of TbNiSb(100), with [02-1] along [01-1], in 79.8 Å² and 144 atoms; the film is strained by −4.5% and −4.5% in the plane and +4.1% along its normal", "values": {"electron_barrier_eV": 0.26, "hole_barrier_eV": 0.19, "work_of_separation_J_per_m2": 2.81, "shortest_distance_across_A": 2.48, "interface_dipole_eV": 1.28}, "standard_errors": {}, "definitions": {"electron_barrier_eV": "The substrate's conduction edge less the Fermi level.", "hole_barrier_eV": "The Fermi level less the substrate's valence edge.", "work_of_separation_J_per_m2": "The energy to part the interface into two relaxed slabs, with the film still strained.", "shortest_distance_across_A": "The shortest distance between an atom of the substrate and one of the film.", "interface_dipole_eV": "How far joining raises the film's levels against the substrate's, from where a common vacuum level puts them."}, "search": ["the learned potential PET-MAD, with D3's dispersion, relaxed 32 placings of 2 pairs of endings, and has a work of separation of 2.88 J/m² for this one", "TbNiSb(100) is made neutral by a partly filled outer plane, and ends, before relaxing and in 2 cells of its face, in Ni, Tb₂Sb₂ at 1.6 Å", "LaPd₃ ends, before relaxing and in one cell of its face, in Pd₂, LaPd at 2.1 Å", "the potential has no spin, and was given Y in place of Tb"], "other_endings": ["in the same DFT with LaPd₃ ending in LaPd, Pd₂ at 2.1 Å, which ranks 1.12 J/m² behind: electron barrier 0.22 eV, hole barrier 0.22 eV, dipole −0.71 eV and work of separation 1.71 J/m², with a bare work function of 2.96 eV for LaPd₃ and Pd–Ni nearest across (its joined cell's furthest atom, of Ni, moved 0.24 Å)"], "bonding": "shortest distance across 2.48 Å (Pd–Ni, the film's atom first); contacts within 1.17 times their covalent radii and 0.7 Å of both atoms' shortest: Pd–Ni 10.0 per nm² at 2.48–2.54 Å, Pd–Sb 10.0 per nm² at 2.77–3.21 Å, Pd–Tb 10.0 per nm² at 2.80–2.88 Å", "structure": {"cell_A": [[0.0, 8.932, 0.0], [-8.932, 0.0, 0.0], [0.0, 0.0, 48.0]], "symbols": "Ni Tb Sb Tb Sb Ni Ni Tb Sb Tb Sb Ni Ni Tb Sb Tb Sb Ni Ni Tb Sb Tb Sb Ni Ni Tb Sb Tb Sb Ni Ni Tb Sb Tb Sb Ni Ni Tb Sb Tb Sb Ni Ni Tb Sb Tb Sb Ni Ni Tb Sb Tb Sb Ni Ni Tb Sb Tb Sb Ni Ni Tb Sb Tb Sb Ni Ni Tb Sb Tb Sb Ni Ni Tb Sb Tb Sb Ni Ni Tb Sb Tb Sb Ni La Pd Pd Pd La Pd Pd Pd La Pd Pd Pd La Pd Pd Pd La Pd Pd Pd La Pd Pd Pd La Pd Pd Pd La Pd Pd Pd La Pd Pd Pd La Pd Pd Pd La Pd Pd Pd La Pd Pd Pd La Pd Pd Pd La Pd Pd Pd La Pd Pd Pd", "substrate_atoms": 84, "positions_from_the_learned_potential_A": [[-2.23, 4.47, 7.15], [-0.09, 0.0, 8.33], [-2.24, 2.24, 8.28], [-8.85, 4.47, 8.33], [-6.7, 2.23, 8.28], [-8.93, 6.7, 9.9], [-0.0, 2.24, 9.9], [-2.23, 6.69, 11.46], [-8.93, 4.47, 11.46], [-2.24, 2.24, 11.46], [-0.01, 0.0, 11.46], [-2.23, 4.47, 13.03], [-6.7, 4.47, 13.03], [-0.0, 0.0, 14.61], [-2.23, 2.23, 14.61], [0.0, 4.47, 14.61], [-2.23, 6.7, 14.61], [0.0, 6.7, 16.18], [0.0, 2.23, 16.18], [-6.7, 2.23, 17.76], [0.0, 4.47, 17.76], [-2.23, 2.23, 17.76], [0.0, 0.0, 17.76], [-2.23, 4.47, 19.34], [-6.7, 4.47, 19.34], [-0.0, 0.0, 20.92], [-2.23, 2.23, 20.92], [0.0, 4.47, 20.92], [-6.7, 2.23, 20.92], [-8.93, 6.7, 22.5], [-8.93, 2.23, 22.5], [-6.7, 2.23, 24.05], [-0.01, 4.47, 24.1], [-6.7, 6.69, 24.05], [-8.93, 8.92, 24.1], [-2.23, 4.47, 25.65], [-6.7, 4.46, 25.61], [-0.06, 8.77, 27.33], [-2.16, 2.27, 27.14], [-8.88, 4.62, 27.34], [-6.78, 2.19, 27.15], [-0.01, 2.23, 28.43], [-6.7, 0.0, 7.15], [-4.55, 4.47, 8.33], [-6.7, 6.71, 8.28], [-4.38, 0.0, 8.33], [-2.24, 6.69, 8.28], [-4.47, 2.24, 9.9], [-4.47, 6.7, 9.9], [-6.7, 2.23, 11.46], [-4.46, 8.93, 11.46], [-6.7, 6.71, 11.46], [-4.48, 4.47, 11.46], [-6.7, 0.0, 13.03], [-2.23, 0.0, 13.03], [-4.47, 4.47, 14.61], [-6.7, 6.7, 14.61], [-4.47, 0.0, 14.61], [-6.7, 2.23, 14.61], [-4.47, 2.23, 16.18], [-4.47, 6.7, 16.18], [-2.23, 6.7, 17.76], [-4.47, 0.0, 17.76], [-6.7, 6.7, 17.76], [-4.47, 4.47, 17.76], [-6.7, 0.0, 19.34], [-2.23, 0.0, 19.34], [-4.47, 4.47, 20.92], [-6.7, 6.7, 20.92], [-4.47, 0.0, 20.92], [-2.23, 6.7, 20.92], [-4.47, 2.23, 22.5], [-4.47, 6.7, 22.5], [-2.24, 6.7, 24.05], [-4.47, 0.0, 24.09], [-2.23, 2.23, 24.05], [-4.46, 4.46, 24.09], [-6.71, 8.93, 25.65], [-2.23, 0.0, 25.61], [-4.54, 4.29, 27.32], [-6.62, 6.72, 27.14], [-4.4, 0.16, 27.32], [-2.32, 6.67, 27.16], [-4.48, 6.69, 28.43], [-6.29, 1.33, 40.85], [-3.61, 0.44, 40.42], [-4.5, 2.23, 38.49], [-5.4, 8.48, 38.49], [-6.29, 1.33, 36.29], [-3.61, 0.44, 36.29], [-4.5, 2.23, 34.14], [-5.39, 8.48, 34.13], [-6.26, 1.38, 31.97], [-3.6, 0.42, 31.97], [-4.5, 2.21, 29.43], [-5.43, 8.53, 29.92], [-2.72, 3.12, 40.85], [-0.04, 2.23, 40.42], [-0.93, 4.01, 38.49], [-1.82, 1.33, 38.49], [-2.72, 3.12, 36.29], [-0.04, 2.23, 36.29], [-0.93, 4.01, 34.14], [-1.82, 1.33, 34.13], [-2.74, 3.07, 31.96], [-0.04, 2.23, 32.01], [-0.97, 4.06, 29.92], [-1.92, 1.34, 29.78], [-4.51, 6.69, 40.85], [-1.82, 5.8, 40.42], [-2.72, 7.59, 38.49], [-3.61, 4.91, 38.49], [-4.5, 6.69, 36.29], [-1.83, 5.8, 36.29], [-2.72, 7.59, 34.14], [-3.61, 4.9, 34.14], [-4.51, 6.7, 31.93], [-1.83, 5.79, 32.06], [-2.61, 7.61, 29.78], [-3.6, 4.85, 29.94], [-0.93, 8.48, 40.85], [-7.18, 7.59, 40.42], [-8.08, 0.44, 38.49], [-0.04, 6.69, 38.49], [-0.93, 8.48, 36.29], [-7.18, 7.59, 36.29], [-8.08, 0.45, 34.13], [-0.04, 6.69, 34.16], [-0.92, 8.45, 31.95], [-7.18, 7.59, 32.06], [-8.05, 0.4, 29.94], [-0.03, 6.69, 29.44], [-8.08, 4.91, 40.85], [-5.4, 4.01, 40.42], [-6.29, 5.8, 38.49], [-7.18, 3.12, 38.49], [-8.08, 4.91, 36.29], [-5.4, 4.01, 36.29], [-6.29, 5.8, 34.14], [-7.19, 3.13, 34.13], [-8.09, 4.94, 31.94], [-5.42, 4.04, 31.99], [-6.39, 5.78, 29.76], [-7.06, 3.12, 29.8]], "relaxed_positions_A": [[-2.23, 4.47, 7.15], [-0.09, 0.0, 8.33], [-2.24, 2.24, 8.28], [-8.85, 4.47, 8.33], [-6.7, 2.23, 8.28], [-8.93, 6.7, 9.9], [-0.0, 2.24, 9.9], [-2.23, 6.69, 11.46], [-8.93, 4.47, 11.46], [-2.24, 2.24, 11.46], [-0.01, 0.0, 11.46], [-2.23, 4.47, 13.03], [-6.7, 4.47, 13.03], [0.0, 0.0, 14.61], [-2.23, 2.23, 14.61], [0.0, 4.47, 14.61], [-2.23, 6.7, 14.61], [0.0, 6.7, 16.18], [0.0, 2.23, 16.18], [-6.7, 2.23, 17.76], [0.0, 4.47, 17.76], [-2.23, 2.23, 17.76], [0.0, 0.0, 17.76], [-2.23, 4.47, 19.34], [-6.7, 4.47, 19.34], [0.0, 0.0, 20.92], [-2.23, 2.23, 20.92], [0.0, 4.47, 20.92], [-6.7, 2.23, 20.92], [-8.93, 6.7, 22.5], [-8.93, 2.23, 22.5], [-6.7, 2.23, 24.06], [-0.0, 4.47, 24.1], [-6.7, 6.69, 24.05], [-8.93, 8.93, 24.1], [-2.23, 4.47, 25.67], [-6.71, 4.46, 25.63], [-0.07, 8.8, 27.34], [-2.13, 2.27, 27.16], [-8.86, 4.59, 27.35], [-6.81, 2.18, 27.17], [-0.01, 2.23, 28.52], [-6.7, 0.0, 7.15], [-4.55, 4.47, 8.33], [-6.7, 6.71, 8.28], [-4.38, 0.0, 8.33], [-2.24, 6.69, 8.28], [-4.47, 2.24, 9.9], [-4.47, 6.7, 9.9], [-6.7, 2.23, 11.46], [-4.46, 8.93, 11.46], [-6.7, 6.71, 11.46], [-4.48, 4.47, 11.46], [-6.7, 0.0, 13.03], [-2.23, 0.0, 13.03], [-4.47, 4.47, 14.61], [-6.7, 6.7, 14.61], [-4.47, 0.0, 14.61], [-6.7, 2.23, 14.61], [-4.47, 2.23, 16.18], [-4.47, 6.7, 16.18], [-2.23, 6.7, 17.76], [-4.47, 0.0, 17.76], [-6.7, 6.7, 17.76], [-4.47, 4.47, 17.76], [-6.7, 0.0, 19.34], [-2.23, 0.0, 19.34], [-4.47, 4.47, 20.92], [-6.7, 6.7, 20.92], [-4.47, 0.0, 20.92], [-2.23, 6.7, 20.92], [-4.47, 2.23, 22.5], [-4.47, 6.7, 22.5], [-2.23, 6.7, 24.06], [-4.47, -0.0, 24.1], [-2.23, 2.23, 24.05], [-4.46, 4.47, 24.1], [-6.7, 8.92, 25.66], [-2.23, 0.0, 25.63], [-4.54, 4.3, 27.32], [-6.63, 6.73, 27.17], [-4.39, 0.15, 27.32], [-2.3, 6.66, 27.19], [-4.48, 6.69, 28.44], [-6.29, 1.34, 40.89], [-3.61, 0.44, 40.45], [-4.5, 2.23, 38.53], [-5.39, 8.48, 38.53], [-6.29, 1.34, 36.33], [-3.61, 0.44, 36.33], [-4.5, 2.23, 34.16], [-5.39, 8.49, 34.16], [-6.26, 1.4, 31.97], [-3.58, 0.41, 31.98], [-4.5, 2.22, 29.31], [-5.35, 8.53, 29.93], [-2.72, 3.12, 40.89], [-0.04, 2.23, 40.45], [-0.93, 4.02, 38.53], [-1.82, 1.34, 38.53], [-2.71, 3.12, 36.33], [-0.04, 2.23, 36.33], [-0.92, 4.01, 34.13], [-1.81, 1.33, 34.13], [-2.74, 3.06, 31.97], [-0.03, 2.23, 31.86], [-1.05, 4.1, 29.88], [-1.97, 1.31, 29.75], [-4.5, 6.69, 40.89], [-1.82, 5.8, 40.45], [-2.72, 7.59, 38.53], [-3.61, 4.91, 38.53], [-4.5, 6.7, 36.33], [-1.82, 5.8, 36.33], [-2.71, 7.59, 34.16], [-3.61, 4.9, 34.16], [-4.5, 6.7, 31.99], [-1.83, 5.79, 32.03], [-2.61, 7.59, 29.8], [-3.67, 4.85, 29.94], [-0.93, 8.48, 40.89], [-7.18, 7.59, 40.45], [-8.07, 0.44, 38.53], [-0.04, 6.7, 38.53], [-0.93, 8.48, 36.33], [-7.18, 7.59, 36.33], [-8.08, 0.45, 34.13], [-0.04, 6.69, 34.16], [-0.9, 8.45, 31.95], [-7.17, 7.6, 32.04], [-7.96, 0.35, 29.89], [-0.05, 6.7, 29.3], [-8.08, 4.91, 40.89], [-5.4, 4.01, 40.45], [-6.29, 5.8, 38.53], [-7.18, 3.12, 38.53], [-8.07, 4.91, 36.33], [-5.4, 4.02, 36.33], [-6.29, 5.8, 34.16], [-7.19, 3.13, 34.13], [-8.1, 4.95, 31.94], [-5.42, 4.05, 32.0], [-6.4, 5.82, 29.78], [-7.01, 3.17, 29.77]], "largest_force_eV_per_A": 0.056}, "notes_on_the_results": {"warnings": ["TbNiSb's bare levels, and so the dipole, are those of its partly filled plane, and may be far from a real surface's. So may the line-up, where the crystals hardly bond."]}, "run_times": ["structure search with the learned potential PET-MAD and D3 (144 atoms): 160 s on 16 vCPUs (AMD EPYC).", "r²SCAN+rVV10 potentials and edges of a bulk crystal in our DFT code (3 atoms): 6 s on 16 vCPUs (AMD EPYC).", "HSE06 band edges of a bulk crystal in our DFT code (3 atoms): 18 s on 16 vCPUs (AMD EPYC).", "r²SCAN+rVV10 relaxation of a slab in our DFT code, 5 runs (60 to 144 atoms): 65 to 707 s each on 16 vCPUs (AMD EPYC, Intel Xeon).", "r²SCAN+rVV10 single point of a slab in our DFT code, 5 runs (60 to 144 atoms): 79 to 1,066 s each on 16 vCPUs (AMD EPYC, Intel Xeon)."]}